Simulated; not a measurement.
{"material": "amorphous As₂₉Ge₂₆S₂₈.₄Se₁₆.₆", "family": "chalcogenide glasses", "design": {"Ge": 26, "As": 29, "Sb": 0, "Si": 0, "Ga": 0, "chalcogens": {"S": 63, "Se": 37}}, "nominal_atomic_percent": {"As": 29, "Ge": 26, "S": 28.35, "Se": 16.65}, "method": "One small cell of this glass, which a learned potential quenched from the melt. r²SCAN-D3 in the DFT code relaxed the atoms without spin, in a cell whose volume the potential had set, and HSE06 was run on the result. A gap lies between a cell's highest filled and lowest empty levels at Γ. The gap without tail states leaves about four orbitals per hundred atoms out of each band. The formation energy is from the elements' crystals, with no correction. The quench is many orders of magnitude faster than any real melt's, and the glass has no hydrogen or pores, so a deposited film may be denser or lighter. This composition may crystallise or unmix when it is really melted. In tests r²SCAN-D3 lowered the potential's resting cells by 20 to 75 meV/atom, so the potential's structures are approximate.", "check_against_measurements": "None of these values has been checked against measurements.", "atoms_in_the_cell": {"As": 24, "Ge": 21, "S": 23, "Se": 14}, "shows_crystalline_order": false, "formation_energy_ev_per_atom": -0.107, "r2scan_gap_ev": 0.726, "r2scan_gap_without_tail_states_ev": 1.669, "hse06_gap_ev": 1.133, "hse06_gap_without_tail_states_ev": 2.143, "relaxation": {"converged": true, "steps": 14, "energy_change_ev": -1.673, "largest_force_left_ev_per_angstrom": 0.041}, "structure_from_the_learned_potential": {"cubic_cell_side_angstrom": 13.087, "positions_angstrom": {"As": [[4.626, 0.759, 3.515], [9.465, 3.069, 3.981], [12.171, 3.899, 8.098], [1.517, 4.471, 8.293], [2.267, 0.582, 9.06], [7.994, 12.621, 3.806], [1.887, 8.331, 0.96], [0.144, 7.374, 6.515], [4.798, 2.899, 2.225], [2.031, 2.843, 10.135], [10.373, 8.643, 8.812], [3.232, 2.089, 0.401], [10.479, 3.357, 1.765], [1.063, 6.821, 12.229], [5.212, 2.292, 7.399], [5.775, 12.931, 1.475], [11.285, 8.849, 6.486], [11.312, 4.541, 4.817], [9.391, 3.817, 9.452], [3.493, 9.602, 12.462], [12.446, 2.573, 5.938], [12.587, 11.062, 6.229], [3.091, 1.061, 6.757], [5.915, 10.018, 8.773]], "Ge": [[3.596, 5.617, 6.563], [1.339, 8.953, 7.986], [4.005, 8.592, 3.585], [8.656, 11.474, 10.803], [11.486, 12.546, 2.63], [6.627, 8.725, 10.771], [10.845, 1.045, 4.474], [12.782, 2.236, 9.787], [8.401, 7.15, 8.306], [11.722, 7.717, 12.047], [1.773, 3.041, 6.301], [0.173, 10.146, 4.051], [0.653, 12.726, 1.746], [7.357, 7.029, 2.678], [7.45, 1.556, 10.187], [6.695, 8.384, 7.027], [2.034, 8.529, 10.808], [9.5, 5.541, 1.161], [11.504, 12.935, 12.276], [5.157, 7.237, 5.458], [6.796, 10.536, 4.38]], "S": [[6.518, 1.021, 4.707], [5.007, 7.977, 12.149], [8.187, 9.264, 5.565], [8.157, 9.721, 12.073], [10.859, 11.612, 10.595], [10.61, 5.688, 12.356], [10.075, 12.797, 0.903], [0.497, 12.142, 12.66], [1.854, 11.236, 2.983], [7.86, 0.157, 11.867], [6.612, 5.846, 4.43], [3.109, 7.919, 8.916], [0.505, 9.862, 9.874], [3.309, 6.957, 1.995], [0.765, 7.982, 4.391], [11.355, 10.291, 2.907], [4.847, 4.401, 8.109], [13.07, 0.272, 8.777], [3.946, 13.052, 0.106], [2.967, 4.207, 4.843], [9.602, 7.221, 2.668], [7.604, 3.654, 10.887], [7.454, 6.728, 10.285]], "Se": [[5.264, 1.055, 9.474], [11.655, 6.85, 9.644], [8.774, 4.978, 7.421], [1.871, 10.825, 6.699], [11.461, 2.174, 11.73], [7.149, 5.623, 0.792], [12.376, 4.557, 2.685], [4.803, 10.883, 5.441], [7.886, 11.371, 8.561], [1.449, 1.836, 2.005], [6.695, 2.042, 1.06], [9.454, 12.693, 5.734], [9.128, 1.588, 8.537], [6.287, 9.195, 2.362]]}}, "structure_relaxed_by_dft": {"cubic_cell_side_angstrom": 13.087, "positions_angstrom": {"As": [[4.78, 0.738, 3.447], [9.409, 3.168, 4.149], [12.075, 4.498, 8.42], [1.49, 4.497, 8.024], [2.335, 0.911, 9.199], [8.146, 12.402, 3.758], [2.022, 8.085, 0.905], [0.101, 7.458, 6.381], [4.927, 2.968, 2.269], [2.278, 3.305, 10.028], [10.47, 8.431, 8.742], [3.193, 2.236, 0.595], [10.431, 3.399, 1.897], [1.273, 6.506, 12.177], [5.127, 2.186, 6.943], [5.826, 13.005, 1.324], [11.272, 8.917, 6.438], [11.349, 4.56, 4.927], [9.321, 3.904, 9.456], [3.599, 9.435, 12.444], [12.193, 2.486, 5.976], [12.514, 11.167, 6.372], [2.941, 0.982, 6.796], [5.975, 9.995, 8.843]], "Ge": [[3.524, 5.371, 6.513], [1.464, 8.904, 7.946], [3.732, 8.645, 3.542], [8.69, 11.36, 10.863], [11.386, 12.727, 2.507], [6.647, 8.632, 10.846], [10.786, 1.112, 4.452], [12.939, 2.74, 10.018], [8.388, 7.081, 8.282], [11.951, 7.523, 12.023], [1.524, 2.843, 6.165], [13.042, 10.354, 4.114], [0.603, 12.883, 1.792], [7.221, 6.902, 2.828], [7.507, 1.446, 9.82], [6.534, 8.271, 7.131], [2.128, 8.34, 10.832], [9.434, 5.523, 1.241], [11.564, 13.07, 12.198], [4.899, 7.289, 5.478], [6.774, 10.443, 4.515]], "S": [[6.769, 0.927, 4.544], [5.013, 7.711, 12.074], [8.072, 9.045, 5.661], [7.96, 9.823, 12.278], [10.895, 11.625, 10.627], [10.784, 5.579, 12.556], [10.048, 13.017, 0.762], [0.544, 12.332, 12.698], [1.679, 11.391, 3.07], [7.629, 0.092, 11.574], [6.365, 5.785, 4.569], [3.258, 7.891, 8.882], [0.535, 9.644, 9.852], [3.42, 6.788, 2.055], [0.674, 8.189, 4.316], [11.203, 10.508, 2.837], [4.785, 4.204, 7.967], [0.052, 0.777, 8.935], [3.914, 0.141, 0.14], [2.691, 4.191, 4.769], [9.467, 7.035, 2.93], [7.396, 3.487, 10.635], [7.862, 6.792, 10.433]], "Se": [[5.483, 0.737, 8.833], [12.167, 6.737, 9.503], [8.568, 4.892, 7.386], [1.809, 10.901, 6.754], [11.515, 2.349, 11.867], [7.064, 5.622, 0.838], [12.281, 4.724, 2.705], [4.876, 10.981, 5.599], [8.234, 10.846, 8.6], [1.459, 1.924, 2.29], [6.745, 2.131, 0.959], [9.556, 12.538, 5.701], [9.421, 1.685, 8.463], [6.15, 9.068, 2.517]]}}, "run_times": ["a learned potential's quench at 0.5 K/ps in LAMMPS, 4 melts to a run, 4 runs (399 to 400 atoms): 7,908 to 7,999 s each on 4 vCPUs (AMD EPYC).", "a learned potential's quench of 6 small cells in LAMMPS (82 atoms): 294 s on 4 vCPUs (AMD EPYC).", "r²SCAN-D3 relaxation, 6 runs (77 to 82 atoms): 85 to 122 s each on 16 vCPUs (AMD EPYC).", "r²SCAN-D3 single point, 6 runs (77 to 82 atoms): 7 to 37 s each on 16 vCPUs (AMD EPYC, Intel Xeon).", "HSE06 single point, 6 runs (77 to 82 atoms): 21 to 79 s each on 16 vCPUs (AMD EPYC, Intel Xeon)."]}